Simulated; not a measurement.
{"material": "P-3m1 Sb₂Te(0001) on R-3m CdCN₂(01-12)", "family": "metals on semiconductors and insulators", "design": {"substrate": "CdCN2", "film": "Sb2Te", "fit": 1}, "method": "One abrupt interface between two stoichiometric slabs in vacuum, at 0 K, with the film strained to the substrate. Each crystal was relaxed beforehand in r²SCAN+rVV10 in VASP. The learned potential PET-MAD ranked its faces and endings, and with D3 chose the arrangement, and but for a ferromagnet set the film's thinning and inner displacements and each slab's far face, which DFT holds as they are. r²SCAN+rVV10 in our DFT code (PAW, 480 eV, dipole correction) relaxed up to 6 Å on each side of the interface, and the same atoms of each slab alone, for up to three pairs of endings. The values are those of the pair with the highest work of separation less what its two cuts cost in the potential. Band edges are those of the unstrained bulk crystals in HSE06, plus any spin–orbit shift from r²SCAN in VASP, lined up by the atoms' potentials in each slab's middle, and followed to the interface along any field there.", "check_against_measurements": {"summary": "The barriers were compared with published measurements on 249 pairs, whatever face was measured and with a pair's two barriers related by its measured gap, and were 0.45 eV off for electrons and 0.53 for holes (root mean square), with the largest misses on wide gaps. Their differences between two substrates under one metal beat predicting none, though for electrons only narrowly without the gaps of over 5 eV, but those between two metals on one substrate didn't: they were 0.44 eV off against 0.38, though 70% of those measured at 0.2 eV or more had the right sign. The works were compared with those of 62 pairs, mostly from liquid drops on ceramics or glass and then raised by 28% (the median by which the solid metals' calculated surface energies exceed their liquids' measured surface tensions), and were 0.76 J/m² too high on average, most of all on nitrides, SiC and diamond, and their differences were worse than predicting none (1.04 against 0.54 J/m²). The dipole is unchecked. Where two metals' barriers were calculated to differ by 0.65 eV or more, the measured difference was typically a third of that, so a ranking of metals is the calculation's, and may not hold in real contacts. The 25 electron barriers that were calculated at 0.6 eV or less, with 1.5 eV or more for holes, were 0.5 eV too low on average. About a fifth of the library was added after this comparison: most of its magnets, ordered alloys and semimetals, every crystal of over 24 atoms, and those with Pr, Nd or a noble gas. Eleven electron barriers with those metals, seven of them Cr's, were then 0.77 eV off, or 0.43 without Cr on BN, which was 2.2 eV too low. Three more were stopped unfinished.", "properties": {"electron barrier": {"bar": "missed, with an error in a change of substrate of 0.63 eV, against a bar of 0.40 and 1.31 for predicting no change", "least_change_taken_as_resolved": "0.65 eV"}, "hole barrier": {"bar": "missed, with an error in a change of substrate of 0.80 eV, against a bar of 0.40 and 1.71 for predicting no change", "least_change_taken_as_resolved": "0.8 eV"}}, "failed": {"a barrier's change between two metals on one substrate": "an error of 0.44 eV, against a bar of 0.40 and 0.38 for predicting no change", "work of separation": "an error in a change of 1.04 J/m², against a bar of 0.45 and 0.54 for predicting no change"}}, "known_limit": "Against measurements of liquid metals on crystals with a gap, this method's works of separation did worse than predicting no change. They are those of ideal, clean faces, and can be many times the measured ones, above all on diamond, SiC and nitrides. Where a line on other endings gives only their values, their warnings weren't printed. Such an ending may have a field, charge in its bands, next to no gap or rearranged atoms, as about half of those in a test of junctions did. Our DFT code often warns that a k-mesh, which is shifted off Γ, lacks the crystal's symmetry. For 107 bulk crystals with that warning, the HSE06 gaps were within 0.1 eV of VASP's. Its effect on the slabs is untested.", "warnings": ["Nothing tests whether the two crystals would react, or whether this interface could be grown. Other faces, endings or oxygen contents can give very different values."], "substrate": {"formula": "CdCN2", "space_group": "R-3m", "lattice_lengths_A": [3.533, 3.533, 14.586], "face": "(01-12)", "cells_in_the_ending": 1, "outer_planes_before_relaxing": "N, CdC at 0.5 Å, N at 1.0 Å, N at 2.8 Å", "hse06_gap_eV": 3.6, "spin_orbit_coupling_included": true, "bare_ionisation_energy_eV": 5.7, "bare_electron_affinity_eV": 2.11}, "film": {"formula": "Sb2Te", "space_group": "P-3m1", "lattice_lengths_A": [4.316, 4.316, 17.768], "face": "(0001)", "cells_in_the_ending": 1, "outer_planes_before_relaxing": "Sb, Sb at 1.5 Å", "bare_work_function_eV": 4.44}, "fit": "8 cells of Sb₂Te(0001) on 7 of CdCN₂(01-12), with [14-50] along [21-3-2], in 130.4 Å² and 268 atoms; the film is strained by +3.8% and −2.6% in the plane and −0.5% along its normal", "values": {"electron_barrier_eV": 2.55, "hole_barrier_eV": 1.05, "work_of_separation_J_per_m2": 0.34, "shortest_distance_across_A": 3.17, "interface_dipole_eV": -0.21}, "standard_errors": {}, "definitions": {"electron_barrier_eV": "The substrate's conduction edge less the Fermi level.", "hole_barrier_eV": "The Fermi level less the substrate's valence edge.", "work_of_separation_J_per_m2": "The energy to part the interface into two relaxed slabs, with the film still strained.", "shortest_distance_across_A": "The shortest distance between an atom of the substrate and one of the film.", "interface_dipole_eV": "How far joining raises the film's levels against the substrate's, from where a common vacuum level puts them."}, "search": ["the learned potential PET-MAD, with D3's dispersion, relaxed 32 placings of 2 pairs of endings, and has a work of separation of 0.33 J/m² for this one", "CdCN₂ ends, before relaxing and in one cell of its face, in N, CdC at 0.5 Å, N at 1.0 Å, N at 2.8 Å", "Sb₂Te ends, before relaxing and in one cell of its face, in Sb, Sb at 1.5 Å"], "other_endings": ["in the same DFT with Sb₂Te ending in Te, Sb at 1.7 Å, which ranks 0.02 J/m² behind: electron barrier 2.59 eV, hole barrier 1.01 eV, dipole −0.11 eV and work of separation 0.32 J/m²"], "bonding": "shortest distance across 3.17 Å (Sb–N, the film's atom first); contacts within 1.17 times their covalent radii and 0.7 Å of both atoms' shortest: Sb–Cd 0.8 per nm² at 3.19 Å", "structure": {"cell_A": [[3.533, 10.545, 0.0], [-10.599, 5.273, 0.0], [0.0, 0.0, 50.4]], "symbols": "N Cd C N N Cd C N N Cd C N N Cd C N N Cd C N N Cd C N N Cd C N N Cd C N N Cd C N N Cd C N N Cd C N N Cd C N N Cd C N N Cd C N N Cd C N N Cd C N N Cd C N N Cd C N N Cd C N N Cd C N N Cd C N N Cd C N N Cd C N N Cd C N N Cd C N N Cd C N N Cd C N N Cd C N N Cd C N N Cd C N N Cd C N N Cd C N N Cd C N N Cd C N N Cd C N N Cd C N N Cd C N N Cd C N N Cd C N N Cd C N N Cd C N N Cd C N N Cd C N N Cd C N N Cd C N N Cd C N N Cd C N N Cd C N N Cd C N Te Sb Te Sb Te Sb Sb Sb Sb Te Sb Te Sb Te Sb Sb Sb Sb Te Sb Te Sb Te Sb Sb Sb Sb Te Sb Te Sb Te Sb Sb Sb Sb Te Sb Te Sb Te Sb Sb Sb Sb Te Sb Te Sb Te Sb Sb Sb Sb Te Sb Te Sb Te Sb Sb Sb Sb Te Sb Te Sb Te Sb Sb Sb Sb", "substrate_atoms": 196, "positions_from_the_learned_potential_A": [[-5.3, 7.15, 7.49], [-7.06, 8.54, 7.89], [-5.3, 5.98, 7.8], [-5.3, 10.06, 8.14], [-3.53, 8.4, 10.24], [-5.3, 9.89, 10.58], [-7.07, 7.25, 10.65], [-7.06, 6.09, 11.06], [-5.3, 9.58, 12.94], [-7.07, 5.81, 13.42], [-5.3, 8.45, 13.42], [-5.3, 7.31, 13.89], [-3.53, 5.49, 15.76], [-5.3, 6.99, 16.24], [-7.07, 9.63, 16.24], [-7.07, 8.5, 16.71], [-5.3, 6.68, 18.58], [-7.07, 8.18, 19.06], [-5.3, 5.54, 19.06], [-5.3, 9.68, 19.54], [-3.54, 7.88, 21.42], [-5.31, 9.37, 21.88], [-7.07, 6.74, 21.82], [-7.05, 5.58, 22.22], [-5.27, 9.18, 24.3], [-7.09, 5.39, 24.56], [-5.33, 7.99, 24.65], [-5.38, 6.82, 24.98], [-5.3, 12.42, 7.49], [-7.06, 13.82, 7.89], [-5.3, 11.25, 7.8], [-8.83, 4.78, 8.14], [-3.53, 13.68, 10.24], [-8.83, 4.62, 10.58], [-7.07, 12.52, 10.65], [-7.06, 11.37, 11.06], [-5.3, 14.85, 12.94], [-7.07, 11.08, 13.42], [-5.3, 13.72, 13.42], [-5.3, 12.59, 13.89], [-3.53, 10.76, 15.76], [-5.3, 12.27, 16.24], [-7.07, 14.9, 16.24], [-7.07, 13.77, 16.71], [-5.3, 11.95, 18.58], [-7.07, 13.45, 19.06], [-5.3, 10.81, 19.06], [-8.83, 4.41, 19.54], [-3.53, 13.17, 21.42], [-5.3, 14.64, 21.87], [-7.06, 12.01, 21.85], [-7.06, 10.86, 22.28], [-5.3, 14.44, 24.32], [-7.03, 10.67, 24.65], [-5.27, 13.25, 24.67], [-5.24, 12.09, 25.0], [-1.76, 7.15, 7.49], [-3.53, 8.54, 7.89], [-1.76, 5.98, 7.8], [-1.76, 10.06, 8.14], [-0.0, 8.4, 10.24], [-1.77, 9.89, 10.58], [-3.53, 7.25, 10.65], [-3.53, 6.09, 11.06], [-1.77, 9.58, 12.94], [-3.53, 5.81, 13.42], [-1.77, 8.45, 13.42], [-1.77, 7.31, 13.89], [-0.0, 5.49, 15.76], [-1.77, 6.99, 16.24], [-3.53, 9.63, 16.24], [-3.53, 8.5, 16.71], [-1.77, 6.68, 18.58], [-3.53, 8.18, 19.06], [-1.77, 5.54, 19.06], [-1.77, 9.68, 19.54], [-0.0, 7.88, 21.41], [-1.77, 9.36, 21.86], [-3.54, 6.74, 21.86], [-3.53, 5.6, 22.3], [-1.79, 9.15, 24.26], [-3.55, 5.42, 24.66], [-1.78, 7.98, 24.67], [-1.76, 6.83, 25.07], [-1.76, 12.42, 7.49], [-3.53, 13.82, 7.89], [-1.76, 11.25, 7.8], [-5.3, 4.78, 8.14], [-3.53, 3.13, 10.24], [-5.3, 4.62, 10.58], [-3.53, 12.52, 10.65], [-3.53, 11.37, 11.06], [-5.3, 4.31, 12.94], [-3.53, 11.08, 13.42], [-5.3, 3.17, 13.42], [-1.77, 12.59, 13.89], [-0.0, 10.76, 15.76], [-1.77, 12.27, 16.24], [-7.07, 4.36, 16.24], [-3.53, 13.77, 16.71], [-1.77, 11.95, 18.58], [-3.53, 13.45, 19.06], [-1.77, 10.81, 19.06], [-5.3, 4.41, 19.54], [-3.52, 2.63, 21.43], [-5.28, 4.1, 21.88], [-3.53, 12.01, 21.83], [-3.53, 10.86, 22.24], [-5.29, 3.89, 24.34], [-3.51, 10.68, 24.57], [-5.29, 2.71, 24.68], [-1.76, 12.08, 25.03], [-8.83, 7.15, 7.49], [0.0, 3.27, 7.89], [-8.83, 5.98, 7.8], [-8.83, 10.06, 8.14], [-7.07, 8.4, 10.24], [-8.83, 9.89, 10.58], [-0.0, 1.98, 10.65], [0.0, 0.82, 11.06], [-8.83, 9.58, 12.94], [-0.0, 0.54, 13.42], [-8.83, 8.45, 13.42], [-8.83, 7.31, 13.89], [-7.07, 5.49, 15.76], [-8.83, 6.99, 16.24], [0.0, 4.36, 16.24], [0.0, 3.22, 16.71], [-8.83, 6.68, 18.58], [-0.0, 2.91, 19.06], [-8.83, 5.54, 19.06], [-8.83, 9.68, 19.54], [-7.08, 7.9, 21.43], [-8.84, 9.39, 21.89], [-0.0, 1.47, 21.83], [-0.01, 0.31, 22.21], [-8.82, 9.2, 24.36], [-0.03, 0.08, 24.58], [-8.86, 7.99, 24.59], [-8.88, 6.79, 24.8], [1.77, 7.15, 7.49], [0.0, 8.54, 7.89], [1.77, 5.98, 7.8], [1.77, 10.06, 8.14], [-7.07, 13.68, 10.24], [1.77, 9.89, 10.58], [-0.0, 7.25, 10.65], [0.0, 6.09, 11.06], [1.77, 9.58, 12.94], [0.0, 5.81, 13.42], [1.77, 8.45, 13.42], [1.77, 7.31, 13.89], [-7.07, 10.76, 15.76], [1.77, 6.99, 16.24], [0.0, 9.63, 16.24], [0.0, 8.5, 16.71], [1.77, 6.68, 18.58], [0.0, 8.18, 19.06], [1.77, 5.54, 19.06], [1.77, 9.68, 19.54], [-7.07, 13.16, 21.42], [1.75, 9.37, 21.87], [-0.0, 6.74, 21.87], [-0.0, 5.6, 22.32], [1.72, 9.16, 24.28], [0.01, 5.4, 24.7], [1.78, 7.98, 24.67], [1.83, 6.82, 25.04], [-1.76, 1.88, 7.49], [-3.53, 3.27, 7.89], [1.77, 11.25, 7.8], [-1.76, 4.78, 8.14], [-0.0, 3.13, 10.24], [-1.77, 4.62, 10.58], [-3.53, 1.98, 10.65], [0.0, 11.37, 11.06], [-1.77, 4.31, 12.94], [0.0, 11.08, 13.42], [-1.77, 3.17, 13.42], [-1.77, 2.04, 13.89], [-0.0, 0.22, 15.76], [-1.77, 1.72, 16.24], [-3.53, 4.36, 16.24], [-3.53, 3.22, 16.71], [-1.77, 1.4, 18.58], [-3.53, 2.91, 19.06], [1.77, 10.81, 19.06], [-1.77, 4.41, 19.54], [0.0, 2.63, 21.44], [-1.76, 4.11, 21.9], [-0.0, 12.02, 21.84], [-0.02, 10.86, 22.25], [-1.77, 3.9, 24.36], [-0.03, 10.66, 24.6], [-1.77, 2.7, 24.64], [-1.77, 1.51, 24.92], [-6.16, 8.24, 42.91], [-3.8, 9.07, 41.25], [-4.06, 6.59, 39.29], [-6.09, 8.03, 37.38], [-3.74, 8.89, 35.7], [-4.05, 6.54, 33.16], [-6.1, 8.03, 31.66], [-3.7, 8.83, 29.27], [-3.95, 6.29, 27.87], [0.02, 3.62, 42.91], [-8.22, 9.72, 41.25], [-8.48, 7.25, 39.29], [0.09, 3.42, 37.38], [-8.15, 9.55, 35.7], [-8.47, 7.2, 33.16], [0.08, 3.42, 31.68], [-8.13, 9.49, 29.42], [-8.39, 7.05, 27.9], [-3.51, 11.53, 42.91], [-1.15, 12.36, 41.25], [-1.41, 9.89, 39.29], [-3.44, 11.33, 37.38], [-1.09, 12.19, 35.7], [-1.4, 9.83, 33.16], [-3.45, 11.33, 31.65], [-1.08, 12.15, 29.35], [-1.31, 9.72, 27.81], [-7.93, 12.19, 42.91], [-5.57, 13.02, 41.25], [-5.83, 10.54, 39.29], [-7.86, 11.99, 37.38], [-5.5, 12.85, 35.7], [-5.82, 10.49, 33.16], [-7.87, 11.99, 31.66], [-5.49, 12.81, 29.3], [-5.84, 10.33, 27.84], [-1.74, 7.58, 42.91], [0.61, 8.41, 41.25], [0.35, 5.93, 39.29], [-1.68, 7.37, 37.38], [0.68, 8.23, 35.7], [0.37, 5.88, 33.16], [-1.68, 7.37, 31.66], [0.72, 8.19, 29.28], [0.38, 5.66, 27.91], [-8.81, 4.94, 42.91], [-6.45, 5.77, 41.25], [-3.18, 13.84, 39.29], [-8.74, 4.74, 37.38], [-6.38, 5.6, 35.7], [-3.17, 13.79, 33.16], [-8.75, 4.74, 31.66], [-6.34, 5.53, 29.38], [-3.13, 13.65, 27.82], [0.91, 10.87, 42.91], [-0.27, 1.16, 41.25], [3.0, 9.23, 39.29], [0.97, 10.67, 37.38], [-0.2, 0.98, 35.7], [3.02, 9.17, 33.16], [0.96, 10.67, 31.66], [-0.17, 0.94, 29.37], [-7.5, 14.34, 27.79], [-4.39, 4.28, 42.91], [-2.04, 5.11, 41.25], [-2.3, 2.64, 39.29], [-4.33, 4.08, 37.38], [-1.97, 4.94, 35.7], [-2.28, 2.58, 33.16], [-4.34, 4.08, 31.67], [-1.94, 4.88, 29.46], [-2.24, 2.47, 27.9]], "relaxed_positions_A": [[-5.3, 7.15, 7.49], [-7.06, 8.54, 7.89], [-5.3, 5.98, 7.8], [-5.3, 10.06, 8.14], [-3.53, 8.4, 10.24], [-5.3, 9.89, 10.58], [-7.07, 7.25, 10.65], [-7.06, 6.09, 11.06], [-5.3, 9.58, 12.94], [-7.07, 5.81, 13.42], [-5.3, 8.45, 13.42], [-5.3, 7.31, 13.89], [-3.53, 5.49, 15.76], [-5.3, 6.99, 16.24], [-7.07, 9.63, 16.24], [-7.07, 8.5, 16.71], [-5.3, 6.68, 18.58], [-7.07, 8.18, 19.06], [-5.3, 5.54, 19.06], [-5.3, 9.68, 19.54], [-3.55, 7.87, 21.4], [-5.31, 9.37, 21.88], [-7.06, 6.74, 21.83], [-7.05, 5.58, 22.24], [-5.27, 9.16, 24.26], [-7.08, 5.38, 24.58], [-5.34, 7.98, 24.63], [-5.39, 6.82, 24.99], [-5.3, 12.42, 7.49], [-7.06, 13.82, 7.89], [-5.3, 11.25, 7.8], [-8.83, 4.78, 8.14], [-3.53, 13.68, 10.24], [-8.83, 4.62, 10.58], [-7.07, 12.52, 10.65], [-7.06, 11.37, 11.06], [-5.3, 14.85, 12.94], [-7.07, 11.08, 13.42], [-5.3, 13.72, 13.42], [-5.3, 12.59, 13.89], [-3.53, 10.76, 15.76], [-5.3, 12.27, 16.24], [-7.07, 14.9, 16.24], [-7.07, 13.77, 16.71], [-5.3, 11.95, 18.58], [-7.07, 13.45, 19.06], [-5.3, 10.81, 19.06], [-8.83, 4.41, 19.54], [-3.53, 13.17, 21.41], [-5.3, 14.65, 21.87], [-7.06, 12.01, 21.86], [-7.06, 10.87, 22.3], [-5.3, 14.44, 24.29], [-7.03, 10.66, 24.66], [-5.26, 13.25, 24.65], [-5.23, 12.09, 25.0], [-1.76, 7.15, 7.49], [-3.53, 8.54, 7.89], [-1.76, 5.98, 7.8], [-1.76, 10.06, 8.14], [-0.0, 8.4, 10.24], [-1.77, 9.89, 10.58], [-3.53, 7.25, 10.65], [-3.53, 6.09, 11.06], [-1.77, 9.58, 12.94], [-3.53, 5.81, 13.42], [-1.77, 8.45, 13.42], [-1.77, 7.31, 13.89], [0.0, 5.49, 15.76], [-1.77, 6.99, 16.24], [-3.53, 9.63, 16.24], [-3.53, 8.5, 16.71], [-1.77, 6.68, 18.58], [-3.53, 8.18, 19.06], [-1.77, 5.54, 19.06], [-1.77, 9.68, 19.54], [-0.0, 7.87, 21.4], [-1.77, 9.36, 21.86], [-3.54, 6.74, 21.86], [-3.52, 5.6, 22.33], [-1.8, 9.14, 24.22], [-3.54, 5.4, 24.68], [-1.79, 7.97, 24.65], [-1.77, 6.83, 25.07], [-1.76, 12.42, 7.49], [-3.53, 13.82, 7.89], [-1.76, 11.25, 7.8], [-5.3, 4.78, 8.14], [-3.53, 3.13, 10.24], [-5.3, 4.62, 10.58], [-3.53, 12.52, 10.65], [-3.53, 11.37, 11.06], [-5.3, 4.31, 12.94], [-3.53, 11.08, 13.42], [-5.3, 3.17, 13.42], [-1.77, 12.59, 13.89], [0.0, 10.76, 15.76], [-1.77, 12.27, 16.24], [-7.07, 4.36, 16.24], [-3.53, 13.77, 16.71], [-1.77, 11.95, 18.58], [-3.53, 13.45, 19.06], [-1.77, 10.81, 19.06], [-5.3, 4.41, 19.54], [-3.52, 2.63, 21.42], [-5.28, 4.1, 21.89], [-3.53, 12.02, 21.83], [-3.54, 10.86, 22.25], [-5.28, 3.89, 24.3], [-3.51, 10.66, 24.57], [-5.28, 2.7, 24.65], [-1.76, 12.08, 25.01], [-8.83, 7.15, 7.49], [0.0, 3.27, 7.89], [-8.83, 5.98, 7.8], [-8.83, 10.06, 8.14], [-7.07, 8.4, 10.24], [-8.83, 9.89, 10.58], [-0.0, 1.98, 10.65], [0.0, 0.82, 11.06], [-8.83, 9.58, 12.94], [0.0, 0.54, 13.42], [-8.83, 8.45, 13.42], [-8.83, 7.31, 13.89], [-7.07, 5.49, 15.76], [-8.83, 6.99, 16.24], [0.0, 4.36, 16.24], [0.0, 3.22, 16.71], [-8.83, 6.68, 18.58], [0.0, 2.91, 19.06], [-8.83, 5.54, 19.06], [-8.83, 9.68, 19.54], [-7.08, 7.89, 21.42], [-8.84, 9.39, 21.9], [-0.0, 1.46, 21.83], [-0.01, 0.31, 22.23], [-8.82, 9.2, 24.32], [-0.03, 0.07, 24.59], [-8.86, 7.98, 24.56], [-8.89, 6.79, 24.79], [1.77, 7.15, 7.49], [0.0, 8.54, 7.89], [1.77, 5.98, 7.8], [1.77, 10.06, 8.14], [-7.07, 13.68, 10.24], [1.77, 9.89, 10.58], [-0.0, 7.25, 10.65], [0.0, 6.09, 11.06], [1.77, 9.58, 12.94], [0.0, 5.81, 13.42], [1.77, 8.45, 13.42], [1.77, 7.31, 13.89], [-7.07, 10.76, 15.76], [1.77, 6.99, 16.24], [0.0, 9.63, 16.24], [0.0, 8.5, 16.71], [1.77, 6.68, 18.58], [0.0, 8.18, 19.06], [1.77, 5.54, 19.06], [1.77, 9.68, 19.54], [-7.06, 13.15, 21.41], [1.75, 9.37, 21.87], [-0.0, 6.74, 21.87], [-0.0, 5.61, 22.35], [1.71, 9.14, 24.25], [0.01, 5.4, 24.72], [1.78, 7.97, 24.65], [1.85, 6.83, 25.05], [-1.76, 1.88, 7.49], [-3.53, 3.27, 7.89], [1.77, 11.25, 7.8], [-1.76, 4.78, 8.14], [-0.0, 3.13, 10.24], [-1.77, 4.62, 10.58], [-3.53, 1.98, 10.65], [0.0, 11.37, 11.06], [-1.77, 4.31, 12.94], [0.0, 11.08, 13.42], [-1.77, 3.17, 13.42], [-1.77, 2.04, 13.89], [0.0, 0.22, 15.76], [-1.77, 1.72, 16.24], [-3.53, 4.36, 16.24], [-3.53, 3.22, 16.71], [-1.77, 1.4, 18.58], [-3.53, 2.91, 19.06], [1.77, 10.81, 19.06], [-1.77, 4.41, 19.54], [0.0, 2.62, 21.43], [-1.76, 4.11, 21.91], [-0.0, 12.02, 21.84], [-0.02, 10.87, 22.26], [-1.76, 3.89, 24.32], [-0.02, 10.64, 24.6], [-1.76, 2.69, 24.6], [-1.77, 1.51, 24.89], [-6.16, 8.25, 42.94], [-3.8, 9.07, 41.28], [-4.06, 6.6, 39.33], [-6.09, 8.04, 37.42], [-3.73, 8.9, 35.74], [-4.05, 6.55, 33.2], [-6.1, 8.04, 31.69], [-3.7, 8.82, 29.24], [-3.96, 6.27, 27.86], [0.03, 3.63, 42.94], [-8.22, 9.73, 41.28], [-8.48, 7.26, 39.33], [0.09, 3.43, 37.42], [-8.15, 9.56, 35.74], [-8.46, 7.21, 33.2], [0.08, 3.43, 31.7], [-8.14, 9.49, 29.42], [-8.38, 7.04, 27.9], [-3.51, 11.54, 42.94], [-1.15, 12.37, 41.28], [-1.41, 9.89, 39.33], [-3.44, 11.34, 37.42], [-1.08, 12.19, 35.74], [-1.4, 9.84, 33.2], [-3.45, 11.33, 31.68], [-1.09, 12.14, 29.34], [-1.31, 9.72, 27.77], [-7.92, 12.2, 42.94], [-5.57, 13.03, 41.28], [-5.83, 10.55, 39.33], [-7.86, 12.0, 37.42], [-5.5, 12.85, 35.74], [-5.81, 10.5, 33.2], [-7.86, 11.99, 31.68], [-5.49, 12.8, 29.28], [-5.85, 10.32, 27.81], [-1.74, 7.59, 42.94], [0.62, 8.41, 41.28], [0.36, 5.94, 39.33], [-1.67, 7.38, 37.42], [0.68, 8.24, 35.74], [0.37, 5.89, 33.2], [-1.68, 7.39, 31.68], [0.73, 8.18, 29.25], [0.37, 5.64, 27.88], [-8.81, 4.95, 42.94], [-6.45, 5.78, 41.28], [-3.18, 13.85, 39.33], [-8.74, 4.75, 37.42], [-6.38, 5.6, 35.74], [-3.16, 13.8, 33.2], [-8.75, 4.74, 31.69], [-6.34, 5.52, 29.4], [-3.13, 13.67, 27.8], [0.91, 10.88, 42.94], [-0.27, 1.16, 41.28], [3.0, 9.23, 39.33], [0.98, 10.68, 37.42], [-0.2, 0.99, 35.74], [3.02, 9.18, 33.2], [0.97, 10.67, 31.69], [-0.18, 0.93, 29.36], [-7.5, 14.34, 27.76], [-4.39, 4.29, 42.94], [-2.03, 5.12, 41.28], [-2.29, 2.64, 39.33], [-4.32, 4.09, 37.42], [-1.97, 4.94, 35.74], [-2.28, 2.59, 33.2], [-4.34, 4.09, 31.7], [-1.94, 4.88, 29.48], [-2.25, 2.49, 27.89]], "largest_force_eV_per_A": 0.062}, "run_times": ["structure search with the learned potential PET-MAD and D3 (268 atoms): 862 s on 16 vCPUs (AMD EPYC).", "r²SCAN+rVV10 potentials and edges of a bulk crystal in our DFT code (4 atoms): 4 s on 16 vCPUs (AMD EPYC).", "HSE06 band edges of a bulk crystal in our DFT code (4 atoms): 6 s on 16 vCPUs (AMD EPYC).", "r²SCAN+rVV10 relaxation of a slab in our DFT code, 5 runs (72 to 268 atoms): 64 to 749 s each on 16 vCPUs (AMD EPYC, Intel Xeon).", "r²SCAN+rVV10 single point of a slab in our DFT code, 2 runs (268 atoms): 421 to 518 s each on 60 vCPUs (AMD EPYC, Intel Xeon).", "r²SCAN+rVV10 single point of a slab in our DFT code, 3 runs (72 to 196 atoms): 102 to 278 s each on 16 vCPUs (AMD EPYC, Intel Xeon)."]}